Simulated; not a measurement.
{"reaction": "Rh(acac)(cod) + H2O2 → Rh(OOH)(cod) + Hacac", "what": "Protolysis in the gas: the OOH of H2O2 takes the place of acac on Rh, and that leaves with its H.", "abbreviations": {"Hacac": "acetylacetone (enol), C5H8O2", "acac": "acetylacetonate, C5H7O2", "cod": "1,5-cyclooctadiene, C8H12"}, "about": "One reaction of two uncharged molecules in the gas. The first is a precursor for atomic layer or chemical vapour deposition, a fragment of one or the product of its earlier exchanges, and the other a co-reactant, etchant, by-product or radical that it may meet. Such reactions run where doses overlap, and are only analogues of those on a surface. The reaction was listed by rule, so the same pair may react faster in another way, and its molecules may never have been made. Each is taken as a monomer, though some, such as BH3 and many of Al's, dimerise. Formulas show which atoms are joined, and no multiple bonds.", "method": {"program": "PySCF 2.15.1, in Gaussian basis sets with density fitting. Elements beyond Kr have scalar-relativistic core potentials, and lighter ones no relativity.", "search": "The learned potential OrbMol-v2 searched each molecule's shapes, conformers and spins. It sought the path from random guesses with the bonds half made, and by drawing the free molecules together, and followed each saddle down on both sides. Isomers of one complex are taken to interconvert freely.", "structures": "The lowest few forms of each molecule and the lowest path's saddles were relaxed in ωB97X-D3(BJ), in def2-TZVP with def2-SVP on C and H. So were that path's intermediates, and the reactants' complex and the deepest one where the potential binds them by over 34 kJ/mol, in one whole spin. That functional also gave the harmonic vibrations (by finite differences), the dipoles, the Mayer bond orders and the Hirshfeld charges, whose free atoms are spherical, spin-restricted Hartree–Fock ones.", "energies": "Single points on those structures in def2-TZVPD, with no counterpoise correction. ωB97M-V is the main method, and each molecule has the spin that is lowest in it. Open shells are unrestricted, and so is a singlet saddle, pair's complex or molecule with a partly filled d shell, where ωB97X-D3(BJ) finds that lower. Those states were tested for stability only in that functional, from which the others start. The d⁰ molecules of Cr, Ru and Os were tested too, unless a doubt says otherwise, but are taken as open shells only where all four functionals prefer that by 8 kJ/mol or more, since exact exchange favours it. Other singlet molecules are restricted and untested. r²SCAN has no exact exchange, and usually puts barriers too low. Spin–orbit coupling is left out, but for the levels of free O, OH and halogen atoms, which are from separate first-order PBE0 runs in our DFT code.", "thermal_terms": "Ideal gases at 1 bar, of rigid rotors with unscaled harmonic vibrations, each in one conformer. The entropy of modes under about 100 cm⁻¹ is damped by Grimme's formula. All the methods share these terms.", "rates": "Transition-state theory from the free reactants over each saddle, with Eckart's tunnelling. That is in series with their meeting, as hard spheres 5 Å across, and with the products' parting, by detailed balance with such a meeting (or for a single product, with its falling apart at kT/h). They're forward rates, in the limit of high pressure, with any complex in a steady state. An error of 10 kJ/mol changes one eightfold at 300 °C. The shared entropies' error can be tenfold too, and isn't in the spread."}, "known_errors": ["Against measurements on small molecules, ωB97M-V missed three of our five marks. Its reaction enthalpies are off by 7 kJ/mol on average (8%) in 27 cases with no transition metal, which passed, and by 20 (24%) in 14 with one, which missed. Its 16 rates of abstraction are off threefold on average, which passed. Its 12 other rates are off twentyfold, and their changes between like cases by 106%, which missed. The worst are its only two of transition metals: Ti(NMe2)4 with NH3 is ten million times too slow, for no known reason, and Fe(CO)4 with H2, which changes spin, 20,000 times too fast. Its 20 activation energies are off by 7 kJ/mol (42%), which missed. In that order CCSD(T), which lacks that Ti case, is off by 6%, 16%, elevenfold, eightfold and 21%. Four more cases have no calculated rate. Nearly all the rates are of silanes and germanes, and none is of Mo, W, Ru, Rh or Ir, nor of an exchange between centres, a silylation, an addition to an oxo or a transfer of O.", "In 47 random cases with a rate, most of them small, a separate search from other random starts gave one over ten times higher in 1 (2%), by 300,000 times, and over ten times lower in 2.", "DFT refines only the potential's lowest saddle for a stage, unless that fails. "], "molecules": {"Rh(acac)(cod)": {"spin": "singlet", "reacting_bonds": ["Rh–O 2.05 Å, order 0.35; summed over that group's 2 donor atoms, 0.70"], "charges_e": ["Rh +0.34"], "dipole_D": 0.47, "symmetry_number": 2}, "H2O2": {"spin": "singlet", "reacting_bonds": ["H–O 0.97 Å, order 0.98"], "dipole_D": 1.85, "symmetry_number": 2}, "Rh(OOH)(cod)": {"spin": "singlet", "reacting_bonds": ["Rh–O 1.95 Å, order 0.57; summed over that group's 2 donor atoms, 0.82"], "charges_e": ["Rh +0.34"], "dipole_D": 2.98, "symmetry_number": 1}, "Hacac": {"spin": "singlet", "reacting_bonds": ["H–O 1.01 Å, order 0.86"], "dipole_D": 3.23, "symmetry_number": 1}}, "reaction_enthalpy_at_298_K_kJ_mol": {"ωB97M-V": 99.1, "PW6B95-D3(BJ)": 93.4, "PBE0-D3(BJ)": 91.3, "r²SCAN-D4": 85.0, "range": "14.1 kJ/mol, 15% of their mean size", "signs": "agree"}, "of_which_zero_point_kJ_mol": 0.3, "reaction_entropy_at_298_K_J_mol_K": 28.7, "ωB97M-V_reaction_free_energy_at_1_bar_kJ_mol": {"100 °C": 88.2, "200 °C": 84.9, "300 °C": 81.7, "400 °C": 78.5}, "paths": [{"whole_spin": "singlet", "tries": 180, "path": "The lowest that one search found. A lower one may exist.", "another_search": "Those tries were in two searches, and the other's path is 2.5 powers of ten slower at 300 °C in ωB97M-V.", "stages": [{"no_barrier": "On the potential the free products can fall together into the reactants' complex with no barrier. ωB97X-D3(BJ) single points at 21 places on that approach, from +6 to -137 kJ/mol over those molecules in their lowest spins, show none over 4 kJ/mol, though one between two of them wouldn't show, and that functional and basis tend to bind more than ωB97M-V does."}], "lowest_complexes_found": [{"what": "the reactants' complex", "enthalpy_over_the_free_reactants_at_298_K_kJ_mol": {"ωB97M-V": -31.3, "PW6B95-D3(BJ)": -29.2, "PBE0-D3(BJ)": -31.0, "r²SCAN-D4": -31.8, "range": "2.6 kJ/mol, 8% of their mean size", "signs": "agree"}, "entropy_at_298_K_J_mol_K": -146.5, "parting": ["Rh–O 2.05 Å, order 0.35; summed over that group's 2 donor atoms, 0.61", "H–O 0.99 Å, order 0.93"], "forming": ["Rh–O 4.16 Å, order 0.00", "H–O 1.77 Å, order 0.05"], "charge_on_the_first_reactants_atoms_e": 0.09}]}], "rates": {"caution": "Some of these results are doubtful; see the notes after them.", "no_saddle": "The methods enter only by the reaction's free energy, so their agreement says nothing of the rate's error.", "°C": [100, 200, 300, 400], "log10_rate_constant_cm3_per_molecule_and_s": {"ωB97M-V": [-21.9, -18.9, -16.9, -15.5], "PW6B95-D3(BJ)": [-21.1, -18.3, -16.4, -15.1], "PBE0-D3(BJ)": [-20.8, -18.0, -16.2, -14.9], "r²SCAN-D4": [-19.9, -17.4, -15.7, -14.4], "range": [2.0, 1.5, 1.2, 1.1]}, "ωB97M-V_log10_chance_per_collision": [-12.5, -9.6, -7.6, -6.3], "ωB97M-V_limited_at_300_°C_by": "the products' parting, so this is only a ceiling, and the need to line up can make the real rate far lower", "notes_on_the_results": {"caution": ["The other search's path has a saddle, whose enthalpy in ωB97M-V is +54 kJ/mol over the free reactants, and gives a log10 rate constant of -19.5 at 300 °C. The path here may go through as narrow a pass, whose entropy its ceiling leaves out, so the real rate may be as low as that."]}}, "doubts": ["Some of these results are doubtful; see the notes after them."], "notes_on_the_results": {"doubts": ["The other search's path has a saddle, whose enthalpy in ωB97M-V is +54 kJ/mol over the free reactants, and gives a log10 rate constant of -19.5 at 300 °C. The path here may go through as narrow a pass, whose entropy its ceiling leaves out, so the real rate may be as low as that."]}, "run_times": ["search over shapes, conformers and spins, with the learned potential OrbMol-v2 (35 atoms): 163 s on 16 vCPUs (AMD EPYC).", "ωB97X-D3(BJ) relaxations and vibrations, and single points in four functionals, in PySCF (35 atoms): 6,096 s on 16 vCPUs (AMD EPYC).", "search over shapes, conformers and spins, with the learned potential OrbMol-v2, 3 runs (4 to 24 atoms): 14 to 143 s each on 4 vCPUs (AMD EPYC).", "ωB97X-D3(BJ) relaxations and vibrations, and single points in four functionals, in PySCF (4 atoms): 23 s on 4 vCPUs (AMD EPYC).", "ωB97X-D3(BJ) relaxations and vibrations, and single points in four functionals, in PySCF, 2 runs (15 to 24 atoms): 399 to 3,331 s each on 8 vCPUs (AMD EPYC).", "search for a reaction's path, with the learned potential OrbMol-v2, 2 runs (39 atoms): 2,738 to 3,649 s each on 16 vCPUs (AMD EPYC).", "ωB97X-D3(BJ) saddle search and vibrations, and single points in four functionals, in PySCF (39 atoms): 5,766 s on 32 vCPUs (AMD EPYC).", "ωB97X-D3(BJ) relaxation of a complex, its vibrations, and single points in four functionals, in PySCF, 2 runs (39 atoms): 5,858 to 7,430 s each on 32 vCPUs (AMD EPYC, Intel Xeon).", "ωB97X-D3(BJ) single points along a path, in PySCF (39 atoms): 2,561 s on 32 vCPUs (AMD EPYC)."]}